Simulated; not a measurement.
{"property": "local vibrational modes of a defect", "host": "bixbyite In₂O₃", "formula": "In2O3", "defect": "Al on a site of In paired with Si on a site of In", "symbol": "Al_In–Si_In", "charge": "+1", "space_group_of_the_host": "Ia-3", "series": ["Local modes of Si on a site of In paired with another defect, in bixbyite In₂O₃", "Local modes of Al_In–Si_In in bixbyite In₂O₃, by charge", "Local modes of Al_In–Si_In(+1) across hosts"], "method": "Every value is calculated by DFT, and not measured, in the plane-wave PAW program VASP 6.6.1, and is in the meta-GGA r²SCAN unless it's under another method's name. The cell has 80 sites, on the lattice of r²SCAN in our DFT code, with one mean-value k-point, a cutoff of 500 eV and the PAW files Al, In_d, O_GW_new and Si. Its charge has a uniform background, and its forces no correction for that. Each run began with a rough one in PBEsol, from neutral atoms, whose mismatch in charge can set off a BRMIX warning there. The form and spin that it starts from were the lowest at this charge in HSE06, in a search of many sites, shapes and spins in our DFT code, on an earlier build, in which this charge is stable for some Fermi levels. That leaves out states whose carrier spreads into the host's bands. Such a search misses a lower form in about 4% of cases. r²SCAN relaxed that start, and moved each light atom (Si#2 and Al#1) by ±0.02 Å along three axes. The other force constants began as the perfect supercell's in r²SCAN, with guessed springs for new bonds. Those that a local mode needs were then calculated, by further moves along it, until at least 95% of it lay along calculated moves. That analysis is by our own code. To compare methods, the screened hybrid HSE06 and the GGAs PBEsol and RPBE were each set to relax the defect in that cell, and to move it there along the highest of those modes, up to three (only the highest of a degenerate set), allowing for a small change in their shape. All keep that one lattice. Each method's own would change its values. There is no dispersion term, spin–orbit coupling, temperature or zero-point expansion of the lattice.", "lab_check": "For modes of heavier atoms, r²SCAN passed a check against 45 measured lines in semiconductors, with none in an oxide. It found no mode for one. Its harmonic values of the rest were 2.0% off on average and 9% at worst, and its changes between defects in one host were 8% off, with the right sign in 269 of the 270 that were over 3%. HSE06 was about 2% off, and PBEsol and RPBE 3 to 4% too low. Over both H and heavier atoms, 45 isotope shifts were 4.6% off. Most of the measured lines were read in abstracts, reviews and tables, and no mode in a gap of the host's bands was among them.", "known_error": "In 95 defects in oxides, nitrides and other crystals with wide gaps, a cell of about twice this size changed local modes by 0.5% on average and 2.6% at most, but for one that relaxed otherwise. A 2×2×2 k-mesh changed those of about 120 defects by 0.2% on average and 3% at most. Harder PAW files at 950 eV changed 115 defects' modes by 0.5% on average and 7% at most. Moving every atom changed three defects' by at most 0.2%. A mode near a band's edge can count as local in one cell and not in another, and one can be missed if it's weakly localised, above all in a gap, or if it lies mostly on a displaced neighbour. Under 1,000 cm⁻¹ HSE06's values, which come from its forces, are now and then rough. ", "definitions": "A local mode here lies outside the perfect crystal's phonon bands (over 1% above their top, or in a gap and 2.5% clear of them), and has at least 30% of its kinetic energy on the light atoms and their neighbours. The defect's other atoms may have modes of their own, which are given apart, and only where they were calculated and lie over 2% above the bands. The point group is that of the atoms within about 3 Å of the defect, to 0.05 Å. Modes that it makes degenerate are given as one, at their mean, since the cell's shape and its k-points can split them, and can lower the point group too. Wavenumbers are harmonic unless they're called anharmonic, and are for each element's commonest isotope. Whether a mode shows in infrared absorption or Raman scattering isn't calculated. A light atom's force constants and own wavenumbers are with every other atom held, along its three principal axes, and aren't lines of a spectrum. Its quartiles are those of the wavenumbers among which its kinetic energy along that axis is shared once all atoms move. Inside the host's bands these are rough, since they rest mostly on the perfect crystal's force constants, and are no sharp lines. A small v is a vacancy.", "notes": ["The perfect host's force constants were calculated with the PAW file In_d_GW in place of In_d.", "In the search r²SCAN preferred a somewhat different structure, so in r²SCAN this one may be metastable.", "The calculated moves show that the defect has a further mode above the host's bands. It has no value here, as it lies mostly on other atoms, or wasn't calculated in full.", "PBEsol has no values, as by our test it relaxed to another structure, or put the unpaired electrons elsewhere.", "RPBE has no values, as by our test it relaxed to another structure, or put the unpaired electrons elsewhere."], "structure_in_r²SCAN": {"shape": "One Al lies 0.34 Å from a 6-fold site of In, with 5 O at 1.84 to 1.97 Å. One Si lies 0.35 Å from a 6-fold site of In, with 4 O at 1.67 to 1.70 Å. Those two atoms are 3.84 Å apart.", "point_group": "C1", "atoms_Å": {"Al#1": "0.000 0.000 0.000", "Si#2": "2.751 0.302 -2.662", "O#3": "2.062 1.379 -1.590", "O#4": "3.851 1.117 -3.644", "O#5": "3.770 -0.631 -1.678", "O#6": "1.947 -0.784 -3.689", "O#7": "0.844 -1.175 -1.143", "O#8": "-1.238 -1.098 0.823", "O#9": "-0.964 0.998 -1.363", "O#10": "-0.601 1.460 1.156", "O#11": "1.398 -0.596 1.247", "O#12": "1.637 4.023 3.962"}, "largest_force_left_eV/Å": 0.01}, "electrons_in_r²SCAN": {"net_spin_μB": 0, "least_gap_within_one_spin_at_the_k_point_eV": 2.23, "energies_of_other_net_spins_above_it_unrelaxed_eV": {"2 μB": 2.33}}, "top_of_the_host's_phonon_bands_in_r²SCAN": "628 cm⁻¹, from the force constants of a perfect cell of 160 sites. Those lack the long-range field of the longest longitudinal optical waves, which may lie higher, or in a gap. Without that field a gap among the optical bands can also close, and a mode in it then isn't listed.", "local_modes": [{"r²SCAN_wavenumber_cm⁻¹": 803, "degeneracy": 1, "lies": "28% above the host's phonon bands", "motion": "It mainly stretches O#3–Si#2.", "shares_of_its_kinetic_energy": {"Si#2": 0.45, "O#3": 0.38, "O#4": 0.05, "O#6": 0.05}, "moves_for_a_longest_of_1": {"Al#1": "-0.03 -0.06 0.02", "Si#2": "0.27 -0.43 -0.65", "O#3": "-0.38 0.67 0.63", "O#4": "-0.25 -0.14 0.24", "O#5": "0.03 -0.01 0.06", "O#6": "0.13 0.25 0.23", "O#7": "0.00 0.08 0.10", "O#8": "0.04 0.04 -0.02", "O#9": "0.08 0.03 0.02", "O#11": "-0.02 0.02 -0.05"}, "changes_of_bonds_with_those_moves": {"Si#2–O#3": 1.8, "Si#2–O#4": -0.72, "Si#2–O#6": -0.9, "Al#1–O#7": -0.12, "Al#1–O#8": -0.13}, "direction_of_Si#2's_move": "19° from a ⟨111⟩ direction", "isotopes_in_r²SCAN": [{"change": "³⁰Si in place of ²⁸Si at Si#2", "wavenumber_cm⁻¹": 791, "shift_cm⁻¹": -12.0}, {"change": "¹⁸O in place of ¹⁶O at O#3", "wavenumber_cm⁻¹": 791, "shift_cm⁻¹": -12.6}], "by_method_cm⁻¹": {"r²SCAN": 803, "HSE06": 815}, "methods'_range_as_%_of_their_mean": 1.4}, {"r²SCAN_wavenumber_cm⁻¹": 780, "degeneracy": 1, "lies": "24% above the host's phonon bands", "motion": "It mainly stretches O#4–Si#2.", "shares_of_its_kinetic_energy": {"O#4": 0.58, "Si#2": 0.22, "O#5": 0.08, "O#3": 0.07}, "moves_for_a_longest_of_1": {"Al#1": "0.03 -0.03 -0.03", "Si#2": "-0.34 -0.31 0.07", "O#3": "-0.12 0.25 0.20", "O#4": "0.65 0.50 -0.58", "O#5": "0.22 -0.19 0.21", "O#7": "-0.04 0.01 0.09"}, "changes_of_bonds_with_those_moves": {"Si#2–O#3": 0.36, "Si#2–O#4": 1.41, "Si#2–O#5": 0.35, "Si#2–O#6": -0.34, "Al#1–O#7": -0.13}, "direction_of_Si#2's_move": "9° from a ⟨110⟩ direction", "isotopes_in_r²SCAN": [{"change": "³⁰Si in place of ²⁸Si at Si#2", "wavenumber_cm⁻¹": 774, "shift_cm⁻¹": -5.3}, {"change": "¹⁸O in place of ¹⁶O at O#4", "no_value": "It then mixes with other modes, or no longer counts as local."}], "by_method_cm⁻¹": {"r²SCAN": 780, "HSE06": 787}, "methods'_range_as_%_of_their_mean": 1.0}, {"r²SCAN_wavenumber_cm⁻¹": 755, "degeneracy": 1, "lies": "20% above the host's phonon bands", "motion": "It mainly stretches O#5–Si#2.", "shares_of_its_kinetic_energy": {"O#5": 0.6, "Si#2": 0.29}, "moves_for_a_longest_of_1": {"Si#2": "-0.18 0.40 -0.29", "O#4": "-0.11 -0.10 0.10", "O#5": "0.57 -0.59 0.57", "O#6": "-0.06 -0.11 -0.06"}, "changes_of_bonds_with_those_moves": {"Si#2–O#3": -0.16, "Si#2–O#4": -0.42, "Si#2–O#5": 1.5, "Si#2–O#6": 0.13}, "direction_of_Si#2's_move": "17° from a ⟨111⟩ direction", "isotopes_in_r²SCAN": [{"change": "³⁰Si in place of ²⁸Si at Si#2", "wavenumber_cm⁻¹": 748, "shift_cm⁻¹": -7.5}, {"change": "¹⁸O in place of ¹⁶O at O#5", "wavenumber_cm⁻¹": 728, "shift_cm⁻¹": -26.8}], "by_method_cm⁻¹": {"r²SCAN": 755, "HSE06": 764}, "methods'_range_as_%_of_their_mean": 1.2}, {"r²SCAN_wavenumber_cm⁻¹": 707, "degeneracy": 1, "lies": "13% above the host's phonon bands", "motion": "It mainly stretches O#6–Si#2.", "shares_of_its_kinetic_energy": {"O#6": 0.41, "Si#2": 0.21, "O#3": 0.16, "O#7": 0.09, "O#4": 0.02}, "moves_for_a_longest_of_1": {"Al#1": "-0.02 0.05 0.05", "Si#2": "0.48 0.14 0.19", "O#3": "-0.32 0.42 0.33", "O#4": "0.10 0.11 -0.17", "O#5": "0.01 -0.11 0.05", "O#6": "-0.55 -0.66 -0.51", "O#7": "-0.10 -0.23 -0.38", "O#8": "-0.05 -0.05 0.01", "O#11": "0.05 0.03 0.14"}, "changes_of_bonds_with_those_moves": {"Si#2–O#3": 0.6, "Si#2–O#5": -0.23, "Si#2–O#6": 1.43, "Al#1–O#7": 0.42, "Al#1–O#11": 0.12}, "direction_of_Si#2's_move": "27° from a ⟨100⟩ direction", "isotopes_in_r²SCAN": [{"change": "³⁰Si in place of ²⁸Si at Si#2", "wavenumber_cm⁻¹": 703, "shift_cm⁻¹": -4.9}, {"change": "¹⁸O in place of ¹⁶O at O#6", "wavenumber_cm⁻¹": 695, "shift_cm⁻¹": -12.3}]}, {"r²SCAN_wavenumber_cm⁻¹": 688, "degeneracy": 1, "lies": "10% above the host's phonon bands", "motion": "It's mostly a motion of other atoms, with under a tenth of its kinetic energy on Si#2 and Al#1.", "shares_of_its_kinetic_energy": {"O#7": 0.55, "O#11": 0.13, "O#8": 0.08, "O#6": 0.07, "Al#1": 0.05, "Si#2": 0.04}, "moves_for_a_longest_of_1": {"Al#1": "-0.05 0.18 0.12", "Si#2": "-0.13 -0.09 -0.10", "O#3": "0.07 -0.01 -0.06", "O#6": "0.14 0.19 0.27", "O#7": "-0.03 -0.52 -0.85", "O#8": "-0.27 -0.27 0.00", "O#9": "-0.06 0.02 -0.10", "O#10": "0.00 0.11 0.06", "O#11": "0.31 0.09 0.37"}, "changes_of_bonds_with_those_moves": {"Si#2–O#6": -0.54, "Al#1–O#7": 1.06, "Al#1–O#8": 0.35, "Al#1–O#10": -0.11, "Al#1–O#11": 0.45}, "isotopes_in_r²SCAN": [{"change": "³⁰Si in place of ²⁸Si at Si#2", "wavenumber_cm⁻¹": 687, "shift_cm⁻¹": -1.1}, {"change": "¹⁸O in place of ¹⁶O at O#7", "wavenumber_cm⁻¹": 667, "shift_cm⁻¹": -20.2}]}, {"r²SCAN_wavenumber_cm⁻¹": 649, "degeneracy": 1, "lies": "3% above the host's phonon bands, but so near them that the longest longitudinal optical waves, which the cell lacks, may reach it", "motion": "It mainly stretches O#8–Al#1.", "shares_of_its_kinetic_energy": {"O#8": 0.58, "Al#1": 0.1, "O#7": 0.08, "O#10": 0.07}, "moves_for_a_longest_of_1": {"Al#1": "0.23 0.10 -0.20", "O#6": "0.00 -0.03 -0.08", "O#7": "0.03 0.17 0.32", "O#8": "-0.59 -0.81 -0.01", "O#9": "-0.06 0.00 -0.10", "O#10": "0.03 0.28 0.20", "O#11": "0.11 -0.05 -0.02"}, "changes_of_bonds_with_those_moves": {"Al#1–O#7": -0.45, "Al#1–O#8": 1.18, "Al#1–O#10": 0.43}, "isotopes_in_r²SCAN": [{"change": "¹⁸O in place of ¹⁶O at O#8", "no_value": "It then mixes with other modes, or no longer counts as local."}]}, {"r²SCAN_wavenumber_cm⁻¹": 280, "degeneracy": 1, "lies": "in the gap between the host's phonon bands, from 259 to 290 cm⁻¹", "motion": "It's mostly a motion of other atoms, with under a tenth of its kinetic energy on Si#2 and Al#1.", "shares_of_its_kinetic_energy": {"O#10": 0.09, "Al#1": 0.07, "O#12": 0.07, "O#6": 0.05, "O#11": 0.05, "O#9": 0.04, "O#3": 0.02}, "moves_for_a_longest_of_1": {"Al#1": "-0.57 -0.40 0.00", "Si#2": "-0.07 -0.07 -0.05", "O#3": "-0.44 -0.25 -0.10", "O#4": "0.12 0.14 0.27", "O#5": "-0.21 -0.13 0.06", "O#6": "0.57 -0.17 -0.52", "O#7": "0.07 0.35 -0.24", "O#8": "-0.29 -0.37 0.04", "O#9": "-0.49 -0.19 0.37", "O#10": "-0.41 -0.80 0.44", "O#11": "-0.31 -0.64 0.26", "O#12": "-0.22 -0.42 -0.73"}, "changes_of_bonds_with_those_moves": {"Al#1–O#8": -0.19, "Al#1–O#9": -0.19, "Al#1–O#11": 0.41}}, {"r²SCAN_wavenumber_cm⁻¹": 275, "degeneracy": 1, "lies": "in the gap between the host's phonon bands, from 259 to 290 cm⁻¹, but so near them that the longest longitudinal optical waves, which the cell lacks, may reach it", "motion": "It's mostly a motion of other atoms, with under a tenth of its kinetic energy on Si#2 and Al#1.", "shares_of_its_kinetic_energy": {"O#8": 0.14, "O#10": 0.11, "O#11": 0.09, "Al#1": 0.06, "O#9": 0.06, "O#4": 0.04, "O#6": 0.03}, "moves_for_a_longest_of_1": {"Al#1": "-0.44 0.04 -0.27", "Si#2": "0.12 0.01 0.00", "O#3": "-0.03 -0.15 0.04", "O#4": "0.36 0.08 0.34", "O#5": "-0.20 -0.25 0.06", "O#6": "0.26 0.21 -0.26", "O#7": "-0.23 0.11 0.01", "O#8": "-0.76 0.58 -0.31", "O#9": "-0.28 0.11 -0.57", "O#10": "0.56 0.18 -0.68", "O#11": "-0.18 -0.70 0.33", "O#12": "0.03 0.12 0.27"}, "changes_of_bonds_with_those_moves": {"Al#1–O#7": -0.13, "Al#1–O#8": -0.12, "Al#1–O#9": 0.17, "Al#1–O#10": -0.44, "Al#1–O#11": 0.79}}], "light_atoms_in_r²SCAN": [{"atom": "Si#2", "neighbours_Å": {"O#3": 1.669, "O#4": 1.685, "O#5": 1.696, "O#6": 1.697}, "principal_axes": [{"axis": "-0.14 0.64 0.75", "force_constant_eV/Å²": 38.1, "own_wavenumber_cm⁻¹": 608, "quartiles_cm⁻¹": [240, 550, 800]}, {"axis": "0.70 0.60 -0.38", "force_constant_eV/Å²": 31.2, "own_wavenumber_cm⁻¹": 551, "quartiles_cm⁻¹": [250, 500, 760]}, {"axis": "0.70 -0.47 0.54", "force_constant_eV/Å²": 28.0, "own_wavenumber_cm⁻¹": 522, "quartiles_cm⁻¹": [220, 490, 710]}]}, {"atom": "Al#1", "neighbours_Å": {"O#7": 1.844, "O#8": 1.848, "O#9": 1.945, "O#10": 1.957, "O#11": 1.966}, "principal_axes": [{"axis": "-0.68 0.41 0.61", "force_constant_eV/Å²": 19.2, "own_wavenumber_cm⁻¹": 439, "quartiles_cm⁻¹": [320, 400, 530]}, {"axis": "0.21 0.91 -0.37", "force_constant_eV/Å²": 17.1, "own_wavenumber_cm⁻¹": 415, "quartiles_cm⁻¹": [300, 390, 470]}, {"axis": "0.70 0.12 0.70", "force_constant_eV/Å²": 12.2, "own_wavenumber_cm⁻¹": 350, "quartiles_cm⁻¹": [270, 320, 390]}]}], "bonds_by_method_Å": {"mean from Si#2 to O#3, O#4, O#5 and O#6": {"r²SCAN": 1.687, "HSE06": 1.683}, "mean from Al#1 to O#7 and O#8": {"r²SCAN": 1.846, "HSE06": 1.846}}, "host_crystal": {"primitive_cell_Å": ["5.0785 5.0785 5.0785", "5.0785 -5.0785 -5.0785", "-5.0785 5.0785 -5.0785"], "supercell_matrices": {"80 sites": [[1, 0, 1], [0, 1, 1], [-1, -1, 0]]}}, "run_times": ["r²SCAN relaxation, force constants and local modes, in VASP, in the small cell (80 atoms): 9,956 s on 16 vCPUs (Intel Xeon).", "HSE06 relaxation and displacements, in VASP, in the small cell (80 atoms): 4,124 s on 32 vCPUs (Intel Xeon).", "PBEsol relaxation and displacements, in VASP, in the small cell (80 atoms): 954 s on 16 vCPUs (AMD EPYC).", "RPBE relaxation and displacements, in VASP, in the small cell (80 atoms): 902 s on 16 vCPUs (Intel Xeon).", "r²SCAN single point at another spin, in VASP, in the small cell (80 atoms): 263 s on 16 vCPUs (AMD EPYC)."]}